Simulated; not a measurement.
{"reaction": "Ni(acac)2 + Cl → Ni(CH3C(O)CHC(CH2)O)(acac) + HCl", "what": "Abstraction in the gas: Cl takes H from C.", "abbreviations": {"acac": "acetylacetonate, C5H7O2"}, "about": "One reaction of two uncharged molecules in the gas. The first is a precursor for atomic layer or chemical vapour deposition, a fragment of one or the product of its earlier exchanges, and the other a co-reactant, etchant, by-product or radical that it may meet. Such reactions run where doses overlap, and are only analogues of those on a surface. The reaction was listed by rule, so the same pair may react faster in another way, and its molecules may never have been made. Each is taken as a monomer, though some, such as BH3 and many of Al's, dimerise. Formulas show which atoms are joined, and no multiple bonds.", "method": {"program": "PySCF 2.15.1, in Gaussian basis sets with density fitting. Elements beyond Kr have scalar-relativistic core potentials, and lighter ones no relativity.", "search": "The learned potential OrbMol-v2 searched each molecule's shapes, conformers and spins. It sought the path from random guesses with the bonds half made, and by drawing the free molecules together, and followed each saddle down on both sides. Isomers of one complex are taken to interconvert freely.", "structures": "The lowest few forms of each molecule and the lowest path's saddles were relaxed in ωB97X-D3(BJ), in def2-TZVP with def2-SVP on C and H. So were that path's intermediates, and the reactants' complex and the deepest one where the potential binds them by over 34 kJ/mol, in one whole spin. That functional also gave the harmonic vibrations (by finite differences), the dipoles, the Mayer bond orders and the Hirshfeld charges, whose free atoms are spherical, spin-restricted Hartree–Fock ones. A structure that is marked as repeated is ωB97X-V's instead, as are its vibrations.", "energies": "Single points on those structures in def2-TZVPD, with no counterpoise correction. ωB97M-V is the main method, and each molecule has the spin that is lowest in it. Open shells are unrestricted, and so is a singlet saddle, pair's complex or molecule with a partly filled d shell, where ωB97X-D3(BJ) finds that lower. Those states were tested for stability only in that functional, from which the others start. The d⁰ molecules of Cr, Ru and Os were tested too, unless a doubt says otherwise, but are taken as open shells only where all four functionals prefer that by 8 kJ/mol or more, since exact exchange favours it. Other singlet molecules are restricted and untested. r²SCAN has no exact exchange, and usually puts barriers too low. Spin–orbit coupling is left out, but for the levels of free O, OH and halogen atoms, which are from separate first-order PBE0 runs in our DFT code.", "thermal_terms": "Ideal gases at 1 bar, of rigid rotors with unscaled harmonic vibrations, each in one conformer. The entropy of modes under about 100 cm⁻¹ is damped by Grimme's formula. All the methods share these terms.", "rates": "Transition-state theory from the free reactants over each saddle, with Eckart's tunnelling. That is in series with their meeting, as hard spheres 5 Å across, and with the products' parting, by detailed balance with such a meeting (or for a single product, with its falling apart at kT/h). They're forward rates, in the limit of high pressure, with any complex in a steady state. An error of 10 kJ/mol changes one eightfold at 300 °C. The shared entropies' error can be tenfold too, and isn't in the spread."}, "known_errors": ["Against measurements on small molecules, ωB97M-V missed three of our five marks. Its reaction enthalpies are off by 7 kJ/mol on average (8%) in 27 cases with no transition metal, which passed, and by 20 (24%) in 14 with one, which missed. Its 16 rates of abstraction are off threefold on average, which passed. Its 12 other rates are off twentyfold, and their changes between like cases by 106%, which missed. The worst are its only two of transition metals: Ti(NMe2)4 with NH3 is ten million times too slow, for no known reason, and Fe(CO)4 with H2, which changes spin, 20,000 times too fast. Its 20 activation energies are off by 7 kJ/mol (42%), which missed. In that order CCSD(T), which lacks that Ti case, is off by 6%, 16%, elevenfold, eightfold and 21%. Four more cases have no calculated rate. Nearly all the rates are of silanes and germanes, and none is of Mo, W, Ru, Rh or Ir, nor of an exchange between centres, a silylation, an addition to an oxo or a transfer of O.", "In 47 random cases with a rate, most of them small, a separate search from other random starts gave one over ten times higher in 1 (2%), by 300,000 times, and over ten times lower in 2.", "DFT refines only the potential's lowest saddle for a stage, unless that fails. "], "molecules": {"Ni(acac)2": {"spin": "triplet", "other_spins_over_it_kJ_mol": {"singlet": {"ωB97M-V": 2.5, "PW6B95-D3(BJ)": -3.7, "PBE0-D3(BJ)": 3.9, "r²SCAN-D4": -16.6}}, "reacting_bonds": ["C–H 1.10 Å, order 0.96"], "charges_e": ["Ni +0.42", "C -0.12"], "dipole_D": 0.79, "symmetry_number": 2}, "Cl": {"spin": "doublet", "dipole_D": 0.0, "symmetry_number": 1}, "Ni(CH3C(O)CHC(CH2)O)(acac)": {"spin": "quartet", "other_spins_over_it_kJ_mol": {"doublet": {"ωB97M-V": 5.4, "PW6B95-D3(BJ)": -0.6, "PBE0-D3(BJ)": 6.7, "r²SCAN-D4": -15.8}}, "charges_e": ["Ni +0.42"], "dipole_D": 1.26, "symmetry_number": 1}, "HCl": {"spin": "singlet", "reacting_bonds": ["Cl–H 1.28 Å, order 0.99"], "charges_e": ["Cl -0.13"], "dipole_D": 1.26, "symmetry_number": 1}}, "reaction_enthalpy_at_298_K_kJ_mol": {"ωB97M-V": -37.3, "PW6B95-D3(BJ)": -42.7, "PBE0-D3(BJ)": -44.8, "r²SCAN-D4": -58.6, "range": "21.3 kJ/mol, 46% of their mean size", "signs": "agree"}, "of_which_zero_point_kJ_mol": -17.0, "reaction_entropy_at_298_K_J_mol_K": 21.4, "ωB97M-V_reaction_free_energy_at_1_bar_kJ_mol": {"100 °C": -45.5, "200 °C": -48.1, "300 °C": -50.7, "400 °C": -53.5}, "paths": [{"whole_spin": "quartet", "tries": 224, "path": "The lowest found. A lower one may exist.", "stages": [{"saddle_between": "the reactants' complex and the products' complex, by descents on the potential, whose saddle is like this one", "imaginary_mode_cm-1": "1008i", "enthalpy_over_the_free_reactants_at_298_K_kJ_mol": {"ωB97M-V": -11.2, "PW6B95-D3(BJ)": -28.1, "PBE0-D3(BJ)": -38.1, "r²SCAN-D4": -56.2, "range": "45.0 kJ/mol, 135% of their mean size", "signs": "agree"}, "of_which_zero_point_kJ_mol": -18.0, "entropy_at_298_K_J_mol_K": -120.3, "parting": ["C–H 1.30 Å, order 0.51"], "forming": ["Cl–H 1.53 Å, order 0.52"], "other_bonds_between_the_two": ["C–Cl 2.83 Å, order 0.12"], "charge_on_the_first_reactants_atoms_e": 0.19, "spin_on_them": 2.56, "structure_Å": "Ni 0.00 0.00 0.00; C -0.04 3.97 1.49; H -0.10 4.95 0.99; H 0.89 3.90 2.06; H -0.88 3.87 2.20; C -0.10 2.82 0.51; O -0.04 1.66 1.02; C -0.23 3.09 -0.87; H -0.28 4.14 -1.18; C -0.36 2.11 -1.87; C -0.57 2.57 -3.26; H -0.28 3.60 -3.50; H -0.35 1.82 -4.04; H -1.87 2.64 -3.36; O -0.33 0.85 -1.69; C 3.81 -1.71 0.51; H 4.20 -2.50 1.17; H 4.35 -0.77 0.72; H 4.01 -1.98 -0.54; C 2.33 -1.48 0.68; O 1.84 -0.58 -0.07; C 1.62 -2.24 1.63; H 2.17 -2.97 2.21; C 0.23 -2.15 1.85; C -0.43 -3.07 2.85; H -1.21 -3.65 2.34; H 0.28 -3.75 3.33; H -0.93 -2.46 3.62; O -0.56 -1.34 1.26; Cl -3.38 2.78 -3.54"}]}], "rates": {"°C": [100, 200, 300, 400], "log10_rate_constant_cm3_per_molecule_and_s": {"ωB97M-V": [-11.2, -11.4, -11.5, -11.5], "PW6B95-D3(BJ)": [-9.5, -9.7, -10.0, -10.3], "PBE0-D3(BJ)": [-9.4, -9.4, -9.5, -9.7], "r²SCAN-D4": [-9.4, -9.4, -9.3, -9.3], "range": [1.8, 2.0, 2.2, 2.2]}, "ωB97M-V_log10_chance_per_collision": [-1.8, -2.0, -2.2, -2.2], "ωB97M-V_limited_at_300_°C_by": "a saddle", "ωB97M-V_tunnelling_factor_at_the_highest_saddle": [1.0, 1.0, 1.0, 1.0]}, "doubts": ["Some of these results are doubtful; see the notes after them."], "notes_on_the_results": {"doubts": ["Ni(acac)2 is lower as a singlet in PW6B95-D3(BJ) (4 kJ/mol) and r²SCAN-D4 (17 kJ/mol), but every method's values are for the triplet.", "Ni(CH3C(O)CHC(CH2)O)(acac) is lower as a doublet in r²SCAN-D4 (16 kJ/mol), but every method's values are for the quartet."]}, "run_times": ["search over shapes, conformers and spins, with the learned potential OrbMol-v2, 2 runs (28 to 29 atoms): 180 to 203 s each on 16 vCPUs (AMD EPYC).", "ωB97X-D3(BJ) relaxations and vibrations, and single points in four functionals, in PySCF, 2 runs (28 to 29 atoms): 9,470 to 18,964 s each on 16 vCPUs (AMD EPYC, Intel Xeon).", "ωB97X-D3(BJ) relaxations and vibrations, and single points in four functionals, in PySCF, 2 runs (1 to 2 atoms): 4 to 8 s each on 4 vCPUs (AMD EPYC).", "search over shapes, conformers and spins, with the learned potential OrbMol-v2 (2 atoms): 10 s on 4 vCPUs (AMD EPYC).", "search for a reaction's path, with the learned potential OrbMol-v2, 2 runs (30 atoms): 710 to 992 s each on 16 vCPUs (AMD EPYC, Intel Xeon).", "ωB97X-D3(BJ) saddle search and vibrations, and single points in four functionals, in PySCF (30 atoms): 15,495 s on 16 vCPUs (AMD EPYC).", "ωB97X-D3(BJ) relaxation of a complex, its vibrations, and single points in four functionals, in PySCF (30 atoms): 11,816 s on 16 vCPUs (AMD EPYC).", "ωB97X-V relaxation of a complex, its vibrations, and single points in four functionals, in PySCF (30 atoms): 11,111 s on 32 vCPUs (AMD EPYC)."]}